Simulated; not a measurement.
{"formula": "Gd4CCl6", "space_group": "Pbam", "property": "magnetic ground state among collinear orders", "method": {"name": "r²SCAN+rVV10", "program": "dft", "known_error": "On compounds whose moments are Gd's in our tests, it told rightly whether a magnet has a net moment or is an antiferromagnet in 74 of 88, and gave a net moment to 14 of the 68 antiferromagnets. Its competing phases and elements may have used any of our builds. Put on one zero, their energies agreed within 0.13 meV per atom in nine of ten, but about one magnetic run in fifty ended in another state."}, "notes": ["The moments are spins alone, and a site's is that within a sphere whose radius is about 0.4 of its atom's shortest bond.", "A label such as Gd1 counts that element's sites, in the structure's order.", "Without a U, r²SCAN+rVV10 can turn an insulating oxide or halide with moments into a metal."], "caution": "Some of these results are doubtful; see the notes after them.", "structure": {"cell": {"a": 12.32, "b": 13.017, "c": 3.798}, "sites": [["Gd", "4g", 0.1197, 0.1526, 0], ["Gd", "4h", 0.1105, 0.9223, 0.5], ["C", "2a", 0, 0, 0], ["Cl", "4g", 0.2481, 0.8309, 0], ["Cl", "4h", 0.0047, 0.2606, 0.5], ["Cl", "4h", 0.2379, 0.58, 0.5]], "relaxed_in": "r²SCAN+rVV10", "starting_structure": "a guess, made by putting other elements into another crystal's structure, and relaxing or resizing it with learned potentials"}, "values": {"magnetic_order": "antiferromagnetic", "kind_of_order_is_decided_in_this_method": false, "net_moment_μB_per_formula_unit": 0.0, "site_moments_μB": {"Gd1": [7.07, -7.07], "Gd2": [7.07, -7.07], "C": [0.26, -0.26]}, "list_of_orders": [{"order": "the ground state's order (spins opposed in none of the Gd2–Gd2 pairs at 3.39 Å, none of the Gd1–Gd2 pairs at 3.55 Å and all at 5.19 Å)", "energy_meV_per_magnetic_atom": -1.2}, {"order": "parallel spins", "energy_meV_per_magnetic_atom": 0}, {"order": "spins opposed in none of the Gd2–Gd2 pairs at 3.39 Å, 1/4 of the Gd1–Gd2 pairs at 3.55 Å and 3/4 at 5.19 Å", "energy_meV_per_magnetic_atom": 11.3}, {"order": "spins opposed in all of the Gd2–Gd2 pairs at 3.39 Å, half of the Gd1–Gd2 pairs at 3.55 Å and half at 5.19 Å", "energy_meV_per_magnetic_atom": 29}]}, "ground_state": {"method": "r²SCAN+rVV10", "program": "dft", "energy_above_hull_meV_per_atom": 9}, "notes_on_the_results": {"notes": ["By their coarse meshes of k-points, the list's energies can be several meV off.", "The magnetic order is undecided, since the lowest states are too close to rank with confidence. One of them has a net moment of 29.9 μB per formula unit, and the values are for another. Spins are parallel out to 5.09 Å, and opposed in all of the Gd1–Gd2 pairs at 5.19 Å and in none of the Gd1–Gd1 pairs at 6.24 Å. The spins form (100) layers 2.8 to 3.3 Å apart, two up and two down.", "This is the lowest state found from 56 collinear starts. The list's distances and energies, per Gd, are from rougher runs with fewer k-points, on the structure relaxed from parallel spins. With the full k-points, and relaxed only where that promised a gain, this state lies 0.9 meV per Gd below parallel spins. Relaxing this order promised next to no gain, so its structure is the one to which the parallel start relaxed. The list leaves out further states, from +11.4 up.", "r²SCAN+rVV10 can choose the wrong magnetic order in a metal."]}}